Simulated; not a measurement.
{"formula": "Ag4CdSi2S7", "space_group": "Cc", "property": "effective masses", "method": {"name": "r²SCAN without spin–orbit coupling or phonons, as the bare bands' conductivity masses, averaged over each edge's carriers at 300 K", "program": "The DFT code and BoltzTraP2 26.3.1", "known_error": "In our tests against HSE06 with spin–orbit coupling, r²SCAN's mean masses were 8% off for the electrons of 12 semiconductors and 13% off for the holes of nine, which were mostly too light."}, "notes": ["A carrier's mass is the harmonic mean over directions.", "The distance to the next band is the least at one k-point, among the states within 0.1 eV of the edge.", "Coordinates of k are in the reciprocal axes of the conventional cell.", "The remaining notes are on the crystal's structure and ground state.", "r²SCAN puts Cu's and Ag's filled d levels too high, so such a compound's gap is typically 0.6 to 1.1 eV too narrow, and can close."], "values": {"electron_mass_mₑ": 0.25, "electron_masses_by_direction_mₑ": {"at 9° from [101]": 0.2, "at 18° from [10−1]": 0.27, "along b": 0.28}, "electron_density_of_states_mass_mₑ": 0.24, "effective_density_of_conduction_states_at_300_K_per_cm3": 3e+18, "conduction_bottom_at": "Γ", "distance_to_the_next_conduction_band_eV": 0.9, "hole_mass_mₑ": 1.4, "hole_masses_by_direction_mₑ": {"along b": 0.79, "at 5° from c": 1.3, "at 5° from the normal to the bc plane": 12}, "hole_density_of_states_mass_mₑ": 2.5, "effective_density_of_valence_states_at_300_K_per_cm3": 1e+20, "valence_top_at": "near k = (0.09, 0.54, 0.02)", "distance_to_the_next_valence_band_eV": 0.19}, "structure": {"cell": {"a": 17.219, "b": 6.712, "c": 10.566, "beta": 93.35}, "sites": [["Ag", "4a", 0, 0.1034, 0], ["Ag", "4a", 0.0675, 0.2875, 0.3618], ["Ag", "4a", 0.219, 0.3033, 0.077], ["Ag", "4a", 0.2705, 0.1688, 0.46], ["Cd", "4a", 0.426, 0.1659, 0.1719], ["Si", "4a", 0.1362, 0.1856, 0.7157], ["Si", "4a", 0.3457, 0.3276, 0.7883], ["S", "4a", 0.0475, 0.3237, 0.8185], ["S", "4a", 0.1088, 0.1121, 0.1717], ["S", "4a", 0.1591, 0.3472, 0.5535], ["S", "4a", 0.2416, 0.1769, 0.8528], ["S", "4a", 0.3173, 0.3661, 0.2633], ["S", "4a", 0.3861, 0.1952, 0.6218], ["S", "4a", 0.4312, 0.2795, 0.9381]], "relaxed_in": "r²SCAN", "starting_structure": "a guess, made by putting other elements into another crystal's structure, and relaxing or resizing it with learned potentials"}, "ground_state": {"method": "r²SCAN", "program": "dft", "energy_above_hull_meV_per_atom": 5, "magnetic_order": "none"}, "run_times": {"this_property": ["r²SCAN single point with band energies, 6 runs (28 atoms, 24 k-points): from 29 s (bands at 32 k-points) to 2.3 min (bands at 320 k-points) on 16 vCPUs (AMD EPYC), summing to 9.6 min.", "r²SCAN single point with band energies (28 atoms, 24 k-points, bands at 1 k-point): 31 s on 4 vCPUs (AMD EPYC).", "BoltzTraP2, band interpolation and Boltzmann transport (28 atoms, 6 bands, 593 irreducible k-points): 15 s on 4 vCPUs (AMD EPYC).", "Together these used 2.6 vCPU-hours."]}}